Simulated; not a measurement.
{"reaction": "WOF4 + Ga(CH3)3 → WO(CH3)F3 + Ga(CH3)2F", "what": "Exchange of ligands in the gas: F on W changes places with CH3 on the Ga of Ga(CH3)3.", "about": "One reaction of two uncharged molecules in the gas. The first is a precursor for atomic layer or chemical vapour deposition, a fragment of one or the product of its earlier exchanges, and the other a co-reactant, etchant, by-product or radical that it may meet. Such reactions run where doses overlap, and are only analogues of those on a surface. The reaction was listed by rule, so the same pair may react faster in another way, and its molecules may never have been made. Each is taken as a monomer, though some, such as BH3 and many of Al's, dimerise. Formulas show which atoms are joined, and no multiple bonds.", "method": {"program": "PySCF 2.15.1, in Gaussian basis sets with density fitting. Elements beyond Kr have scalar-relativistic core potentials, and lighter ones no relativity.", "search": "The learned potential OrbMol-v2 searched each molecule's shapes, conformers and spins. It sought the path from random guesses with the bonds half made, and by drawing the free molecules together, and followed each saddle down on both sides. Isomers of one complex are taken to interconvert freely.", "structures": "The lowest few forms of each molecule and the lowest path's saddles were relaxed in ωB97X-D3(BJ), in def2-TZVP with def2-SVP on C and H. So were that path's intermediates, and the reactants' complex and the deepest one where the potential binds them by over 34 kJ/mol, in one whole spin. That functional also gave the harmonic vibrations (by finite differences), the dipoles, the Mayer bond orders and the Hirshfeld charges, whose free atoms are spherical, spin-restricted Hartree–Fock ones. A structure that is marked as repeated is ωB97X-V's instead, as are its vibrations.", "energies": "Single points on those structures in def2-TZVPD, with no counterpoise correction. ωB97M-V is the main method, and each molecule has the spin that is lowest in it. Open shells are unrestricted, and so is a singlet saddle, pair's complex or molecule with a partly filled d shell, where ωB97X-D3(BJ) finds that lower. Those states were tested for stability only in that functional, from which the others start. The d⁰ molecules of Cr, Ru and Os were tested too, unless a doubt says otherwise, but are taken as open shells only where all four functionals prefer that by 8 kJ/mol or more, since exact exchange favours it. Other singlet molecules are restricted and untested. r²SCAN has no exact exchange, and usually puts barriers too low. Spin–orbit coupling is left out, but for the levels of free O, OH and halogen atoms, which are from separate first-order PBE0 runs in our DFT code.", "CCSD(T)": "On restricted Hartree–Fock orbitals with a frozen core, in def2-TZVPP, plus MP2's change on going to def2-QZVPP. It isn't extrapolated to a complete basis. Transition metals' outer s and p shells, and the d shells of Ga to Br and In to I, are correlated in these valence bases with no counterpoise correction, which overbinds their saddles and complexes (by up to 26 kJ/mol, or 39%, in a few tests in MP2).", "thermal_terms": "Ideal gases at 1 bar, of rigid rotors with unscaled harmonic vibrations, each in one conformer. The entropy of modes under about 100 cm⁻¹ is damped by Grimme's formula. All the methods share these terms.", "rates": "Transition-state theory from the free reactants over each saddle, with Eckart's tunnelling. That is in series with their meeting, as hard spheres 5 Å across, and with the products' parting, by detailed balance with such a meeting (or for a single product, with its falling apart at kT/h). They're forward rates, in the limit of high pressure, with any complex in a steady state. An error of 10 kJ/mol changes one eightfold at 300 °C. The shared entropies' error can be tenfold too, and isn't in the spread."}, "known_errors": ["Against measurements on small molecules, ωB97M-V missed three of our five marks. Its reaction enthalpies are off by 7 kJ/mol on average (8%) in 27 cases with no transition metal, which passed, and by 20 (24%) in 14 with one, which missed. Its 16 rates of abstraction are off threefold on average, which passed. Its 12 other rates are off twentyfold, and their changes between like cases by 106%, which missed. The worst are its only two of transition metals: Ti(NMe2)4 with NH3 is ten million times too slow, for no known reason, and Fe(CO)4 with H2, which changes spin, 20,000 times too fast. Its 20 activation energies are off by 7 kJ/mol (42%), which missed. In that order CCSD(T), which lacks that Ti case, is off by 6%, 16%, elevenfold, eightfold and 21%. Four more cases have no calculated rate. Nearly all the rates are of silanes and germanes, and none is of Mo, W, Ru, Rh or Ir, nor of an exchange between centres, a silylation, an addition to an oxo or a transfer of O.", "In 47 random cases with a rate, most of them small, a separate search from other random starts gave one over ten times higher in 1 (2%), by 300,000 times, and over ten times lower in 2.", "DFT refines only the potential's lowest saddle for a stage, unless that fails. "], "molecules": {"WOF4": {"spin": "singlet", "reacting_bonds": ["W–F 1.85 Å, order 1.02"], "charges_e": ["W +1.01"], "dipole_D": 0.39, "symmetry_number": 4}, "Ga(CH3)3": {"spin": "singlet", "reacting_bonds": ["Ga–C 1.97 Å, order 1.03"], "charges_e": ["Ga +0.52"], "dipole_D": 0.0, "symmetry_number": 6}, "WO(CH3)F3": {"spin": "singlet", "reacting_bonds": ["W–C 2.11 Å, order 1.05"], "charges_e": ["W +0.92"], "dipole_D": 2.04, "symmetry_number": 1}, "Ga(CH3)2F": {"spin": "singlet", "reacting_bonds": ["Ga–F 1.78 Å, order 0.93"], "charges_e": ["Ga +0.59"], "dipole_D": 2.86, "symmetry_number": 2}}, "reaction_enthalpy_at_298_K_kJ_mol": {"ωB97M-V": 4.5, "PW6B95-D3(BJ)": 2.0, "PBE0-D3(BJ)": 5.2, "r²SCAN-D4": 11.1, "CCSD(T)": 7.0, "range": "9.1 kJ/mol, of values near zero", "signs": "too near zero to tell"}, "of_which_zero_point_kJ_mol": 1.7, "reaction_entropy_at_298_K_J_mol_K": 17.6, "ωB97M-V_reaction_free_energy_at_1_bar_kJ_mol": {"100 °C": -2.4, "200 °C": -4.7, "300 °C": -7.1, "400 °C": -9.5}, "paths": [{"whole_spin": "singlet", "tries": 176, "path": "The lowest found. A lower one may exist.", "stages": [{"imaginary_mode_cm-1": "74i", "enthalpy_over_the_free_reactants_at_298_K_kJ_mol": {"ωB97M-V": 10.6, "PW6B95-D3(BJ)": 6.9, "PBE0-D3(BJ)": 16.4, "r²SCAN-D4": 13.2, "range": "9.5 kJ/mol, 81% of their mean size", "signs": "agree"}, "of_which_zero_point_kJ_mol": 6.5, "entropy_at_298_K_J_mol_K": -171.7, "parting": ["W–F 2.58 Å, order 0.14", "Ga–C 2.91 Å, order 0.07"], "forming": ["W–C 2.16 Å, order 0.98", "Ga–F 1.82 Å, order 0.75"], "charge_on_the_first_reactants_atoms_e": -0.27, "structure_Å": "W 0.00 0.00 0.00; F -0.01 -1.63 -0.90; F -1.16 2.11 0.92; F -1.55 0.35 -0.97; F 1.82 -0.39 0.22; O -0.39 -0.20 1.61; Ga -1.10 3.70 0.05; C 0.91 1.79 -0.79; H 1.72 1.47 -1.47; H 1.37 2.40 0.00; H 0.20 2.37 -1.40; C 0.09 4.96 0.94; H 0.61 4.46 1.77; H 0.83 5.36 0.24; H -0.48 5.81 1.35; C -2.36 3.74 -1.44; H -2.51 2.72 -1.82; H -3.33 4.12 -1.09; H -2.01 4.38 -2.26"}], "lowest_complexes_found": [{"what": "an intermediate with both the old and the new bonds, off the path that was found", "enthalpy_over_the_free_reactants_at_298_K_kJ_mol": {"ωB97M-V": -36.0, "PW6B95-D3(BJ)": -34.6, "PBE0-D3(BJ)": -29.1, "r²SCAN-D4": -37.3, "range": "8.2 kJ/mol, 24% of their mean size", "signs": "agree"}, "entropy_at_298_K_J_mol_K": -174.6, "parting": ["W–F 1.93 Å, order 0.73", "Ga–C 2.06 Å, order 0.73"], "forming": ["W–C 2.61 Å, order 0.33", "Ga–F 2.15 Å, order 0.20"], "charge_on_the_first_reactants_atoms_e": -0.02}]}], "rates": {"°C": [100, 200, 300, 400], "log10_rate_constant_cm3_per_molecule_and_s": {"ωB97M-V": [-16.9, -16.5, -16.2, -15.9], "PW6B95-D3(BJ)": [-16.4, -16.1, -15.8, -15.6], "PBE0-D3(BJ)": [-17.7, -17.1, -16.7, -16.4], "r²SCAN-D4": [-17.3, -16.8, -16.4, -16.1], "range": [1.3, 1.0, 0.9, 0.8]}, "ωB97M-V_log10_chance_per_collision": [-7.3, -6.9, -6.7, -6.5], "ωB97M-V_limited_at_300_°C_by": "a saddle", "ωB97M-V_tunnelling_factor_at_the_highest_saddle": [1.0, 1.0, 1.0, 1.0]}, "doubts": ["Some of these results are doubtful; see the notes after them."], "notes_on_the_results": {"doubts": ["DFT didn't confirm the potential's lowest saddle for a stage of the singlet path, so the one given is from its next, which was up to 39 kJ/mol higher."]}, "run_times": ["search over shapes, conformers and spins, with the learned potential OrbMol-v2, 4 runs (6 to 13 atoms): 18 to 21 s each on 4 vCPUs (AMD EPYC, Intel Xeon).", "ωB97X-D3(BJ) relaxations and vibrations, and single points in four functionals, in PySCF, 2 runs (6 to 9 atoms): 185 to 306 s each on 8 vCPUs (AMD EPYC).", "ωB97X-D3(BJ) relaxations and vibrations, and single points in four functionals, in PySCF, 2 runs (10 to 13 atoms): 203 to 341 s each on 4 vCPUs (AMD EPYC, Intel Xeon).", "search for a reaction's path, with the learned potential OrbMol-v2, 2 runs (19 atoms): 416 to 713 s each on 16 vCPUs (AMD EPYC, Intel Xeon).", "ωB97X-D3(BJ) saddle search and vibrations, and single points in four functionals, in PySCF (19 atoms): 13,442 s on 16 vCPUs (Intel Xeon).", "ωB97X-D3(BJ) relaxation of a complex, its vibrations, and single points in four functionals, in PySCF, 2 runs (19 atoms): 1,614 to 1,941 s each on 16 vCPUs (AMD EPYC).", "ωB97X-V relaxation of a complex, its vibrations, and single points in four functionals, in PySCF (19 atoms): 2,988 s on 32 vCPUs (AMD EPYC).", "CCSD(T) in a triple-zeta basis, and MP2 in that and a quadruple-zeta one, in PySCF, 3 runs (6 to 13 atoms): 202 to 567 s each on 8 vCPUs (AMD EPYC, Intel Xeon).", "CCSD(T) in a triple-zeta basis, and MP2 in that and a quadruple-zeta one, in PySCF (9 atoms): 729 s on 16 vCPUs (Intel Xeon)."]}